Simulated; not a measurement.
{"formula": "Ba6Nb2O11", "space_group": "P1", "property": "surface energy and band edges", "of": {"face": "(0 0 1)", "terminations": ["BaO, with O at 0.94 Å, NbO at 1.56 Å, O at 2.19 Å, BaO at 3.12 Å, Ba at 3.80 Å, 3 O at 5.43 Å, Ba at 5.71 Å, Nb at 6.60 Å, Ba at 7.50 Å, 3 O at 7.76 Å, Ba at 9.40 Å, BaO at 10.07 Å, O at 11.00 Å, NbO at 11.63 Å, O at 12.25 Å, BaO at 13.20 Å, Ba at 13.86 Å and 3 O at 15.50 Å beneath it as cut", "Ba, with 2 O at 1.60 Å beneath it as cut"]}, "method": {"name": "r²SCAN on a slab", "program": "dft"}, "notes": ["The cut breaks 21.0 Ba–O (2.62 to 2.86 Å) bonds per nm², for the two new faces together.", "The slab's two sides differ, so its energy and stress are their means, and any pair of numbers is in the order of the terminations.", "The slab is bare and stoichiometric. A learned potential (PET-OMat) chose its cut.", "The remaining notes are on the crystal's structure and ground state.", "In a wide-gap oxide of Ti, V, Nb, Ta, Mo or W, the gap in r²SCAN is typically 0 to 15% below the measured edge of absorption, by our tests."], "caution": "Some of these results are doubtful; see the notes after them.", "values": {"mean_surface_energy_J_per_m2": null, "ionisation_energy_eV": null, "electron_affinity_eV": null}, "structure": {"cell": {"a": 6.188, "b": 6.196, "c": 20.402, "alpha": 91.09, "beta": 97.44, "gamma": 119.54}, "sites": [["Ba", "1a", 0, 0, 0], ["Ba", "1a", 0.0391, 0.4949, 0.6838], ["Ba", "1a", 0.1097, 0.0774, 0.1837], ["Ba", "1a", 0.1797, 0.0384, 0.3732], ["Ba", "1a", 0.2681, 0.6294, 0.8735], ["Ba", "1a", 0.3885, 0.1807, 0.7159], ["Ba", "1a", 0.4752, 0.7615, 0.2161], ["Ba", "1a", 0.5282, 0.7223, 0.4058], ["Ba", "1a", 0.6174, 0.2939, 0.9053], ["Ba", "1a", 0.659, 0.8078, 0.5894], ["Ba", "1a", 0.7249, 0.3666, 0.0888], ["Ba", "1a", 0.9385, 0.4379, 0.5006], ["Nb", "1a", 0.2952, 0.1173, 0.5447], ["Nb", "1a", 0.3641, 0.6821, 0.0447], ["Nb", "1a", 0.7561, 0.3992, 0.2947], ["Nb", "1a", 0.8281, 0.8347, 0.7946], ["O", "1a", 0.0058, 0.5313, 0.3712], ["O", "1a", 0.0275, 0.4567, 0.9885], ["O", "1a", 0.1259, 0.8378, 0.6024], ["O", "1a", 0.1973, 0.9927, 0.8256], ["O", "1a", 0.1991, 0.7991, 0.1048], ["O", "1a", 0.2346, 0.3456, 0.6014], ["O", "1a", 0.3136, 0.4092, 0.1038], ["O", "1a", 0.3648, 0.8955, 0.4895], ["O", "1a", 0.4165, 0.9578, 0.9868], ["O", "1a", 0.4411, 0.4004, 0.2946], ["O", "1a", 0.4591, 0.6219, 0.7634], ["O", "1a", 0.4641, 0.387, 0.4854], ["O", "1a", 0.5226, 0.5571, 0.985], ["O", "1a", 0.5734, 0.0609, 0.3259], ["O", "1a", 0.6245, 0.2343, 0.6042], ["O", "1a", 0.7032, 0.9018, 0.0988], ["O", "1a", 0.7678, 0.9583, 0.8715], ["O", "1a", 0.8066, 0.2653, 0.2181], ["O", "1a", 0.8288, 0.5202, 0.7948], ["O", "1a", 0.8851, 0.738, 0.2636], ["O", "1a", 0.8872, 0.01, 0.7181], ["O", "1a", 0.9589, -0.0014, 0.4858]], "relaxed_in": "r²SCAN", "starting_structure": "a guess, made by putting other elements into another crystal's structure, and relaxing or resizing it with learned potentials", "slab": {"atoms": 76, "thickness_A": 40.3, "surface_cell": {"a": 6.19, "b": 6.2, "gamma": 119.5}}}, "ground_state": {"method": "r²SCAN", "program": "dft", "energy_above_hull_meV_per_atom": 0, "magnetic_order": "none"}, "notes_on_the_results": {"notes": ["Those differ slightly, which adds to the error of any difference between the runs, and can by itself fail a check.", "As cut, the slab has an electric field inside, from a polar cut or from charge that passes between its sides, and it wasn't relaxed. Another termination of this face needn't have one. Such a field tilts a slab's levels, and makes its energy depend on its thickness. So its figures are unreliable, and none is given as a value."], "on_the_method": {"known_error": "None applies, since it gives no value."}}, "run_times": {"this_property": ["The learned potential PET-OMat, first guess at the structure, which DFT may not use (38 atoms): 11 s on 4 vCPUs (AMD EPYC).", "The learned potential PET-OMat, screening and relaxations of candidate slabs, 7 runs: from 1.9 min (at most 128 atoms, 1 face) to 11 min (at most 128 atoms, 15 faces) on 16 vCPUs (AMD EPYC), summing to 35 min.", "r²SCAN single point, 26 runs: from 15 s (38 atoms, 16 k-points) to 8.8 min (114 atoms, 27 k-points, cell with vacuum) on 16 vCPUs (AMD EPYC), summing to 88 min.", "r²SCAN single point, 6 runs (cell with vacuum): from 11 min (190 atoms, 27 k-points) to 15 min (228 atoms, 18 k-points) on 32 vCPUs (AMD EPYC), summing to 75 min.", "r²SCAN single point, 4 runs (76 atoms, cell with vacuum): from 6.6 min (16 k-points) to 36 min (81 k-points) on 16 vCPUs (AMD EPYC), summing to 82 min.", "r²SCAN single point with band energies (38 atoms, 16 k-points, bands at 1 k-point): 15 s on 16 vCPUs (AMD EPYC).", "r²SCAN single point with band energies (38 atoms, 9 k-points, bands at 1 k-point): 29 s on 4 vCPUs (AMD EPYC).", "HSE06 single point with band energies (38 atoms, 9 k-points, bands at 5 k-points): 70 s on 16 vCPUs (AMD EPYC).", "Together these used 95 vCPU-hours.", "These runs were for 12 cuts of its faces together."]}}